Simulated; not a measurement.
{"material": "amorphous Y₄₅Si₃₃Al₂₂ oxide", "family": "silicate, aluminate and oxynitride glasses", "design": {"Al": 22, "Mg": 0, "Sr": 0, "La": 0, "Y": 45, "Sc": 0, "Ta": 0, "Ti": 0, "nitrogen": 0}, "nominal_atomic_percent": {"Y": 16.89, "Si": 12.38, "Al": 8.26, "O": 62.48}, "method": "One small cell of this glass, which a learned potential quenched from the melt. r²SCAN in the DFT code relaxed the atoms without spin, in a cell whose volume the potential had set, and HSE06 was run on the result. A gap lies between a cell's highest filled and lowest empty levels at Γ, so tail and defect states count. The formation energy is from the elements' crystals and O₂ and N₂ molecules, with no correction. The quench is many orders of magnitude faster than any real melt's, and the glass has no hydrogen or pores, so a deposited film may be denser or lighter. This composition may crystallise or unmix when it is really melted.", "check_against_measurements": "None of these values has been checked against measurements.", "atoms_in_the_cell": {"Al": 6, "O": 50, "Si": 10, "Y": 14}, "shows_crystalline_order": false, "formation_energy_ev_per_atom": -3.385, "r2scan_gap_ev": 4.345, "hse06_gap_ev": 5.394, "relaxation": {"converged": true, "steps": 7, "energy_change_ev": -0.115, "largest_force_left_ev_per_angstrom": 0.07}, "structure_from_the_learned_potential": {"cubic_cell_side_angstrom": 10.206, "positions_angstrom": {"Al": [[9.655, 4.618, 2.518], [2.311, 5.157, 3.606], [4.582, 3.824, 8.558], [3.298, 3.357, 1.074], [3.874, 0.395, 1.944], [7.872, 6.978, 3.268]], "O": [[2.837, 1.763, 1.708], [6.166, 6.96, 3.897], [5.043, 7.619, 6.204], [3.733, 9.639, 3.452], [2.022, 3.745, 10.145], [3.5, 4.581, 2.373], [1.409, 1.312, 9.421], [0.113, 3.73, 8.712], [8.108, 5.225, 3.141], [2.276, 4.098, 4.973], [8.961, 2.267, 0.228], [0.754, 5.742, 2.97], [7.658, 4.089, 9.15], [8.856, 9.806, 0.304], [8.895, 7.736, 4.428], [2.534, 8.544, 8.38], [2.418, 1.38, 4.736], [9.542, 6.223, 8.052], [7.503, 8.195, 8.614], [7.026, 2.829, 2.135], [0.248, 9.461, 2.268], [9.558, 4.828, 0.736], [9.859, 0.237, 5.196], [5.172, 4.983, 5.17], [5.725, 6.19, 1.394], [5.668, 2.979, 7.421], [5.369, 2.442, 4.003], [0.052, 2.982, 2.858], [4.96, 8.288, 9.183], [4.789, 3.282, 0.07], [2.23, 9.053, 5.584], [7.482, 0.672, 3.762], [8.243, 7.791, 1.783], [1.799, 5.479, 7.677], [3.027, 6.908, 0.307], [0.277, 7.697, 0.326], [7.233, 6.147, 6.301], [3.494, 9.293, 0.844], [0.676, 6.953, 6.006], [7.051, 0.481, 8.833], [1.099, 2.118, 7.128], [9.511, 9.579, 7.984], [9.781, 4.441, 6.095], [5.598, 0.791, 1.838], [2.902, 6.808, 4.043], [4.879, 5.515, 8.346], [3.11, 3.073, 7.981], [7.428, 9.721, 6.116], [4.318, 0.4, 6.056], [8.278, 2.17, 5.76]], "Si": [[8.256, 9.602, 9.01], [9.119, 3.742, 9.813], [8.264, 0.616, 5.235], [5.873, 6.434, 5.455], [9.523, 8.589, 1.21], [3.427, 8.293, 9.733], [3.212, 10.198, 4.918], [1.588, 2.789, 8.652], [0.336, 5.589, 6.93], [6.388, 1.622, 3.046]], "Y": [[6.688, 2.103, 0.048], [0.47, 2.581, 5.082], [0.771, 8.02, 3.998], [1.1, 5.895, 9.807], [3.971, 2.849, 5.735], [8.737, 7.843, 6.611], [6.306, 6.493, 9.541], [2.948, 6.963, 6.505], [4.142, 7.371, 2.285], [7.577, 3.94, 6.827], [5.669, 9.512, 7.392], [1.249, 0.011, 7.473], [0.526, 1.363, 1.313], [5.91, 4.583, 2.937]]}}, "structure_relaxed_by_dft": {"cubic_cell_side_angstrom": 10.206, "positions_angstrom": {"Al": [[9.651, 4.632, 2.51], [2.283, 5.177, 3.592], [4.637, 3.822, 8.593], [3.319, 3.37, 1.085], [3.893, 0.395, 1.964], [7.845, 6.96, 3.246]], "O": [[2.868, 1.771, 1.727], [6.142, 6.935, 3.897], [5.024, 7.591, 6.214], [3.744, 9.636, 3.47], [2.01, 3.731, 10.185], [3.505, 4.609, 2.377], [1.425, 1.305, 9.441], [0.127, 3.688, 8.696], [8.092, 5.208, 3.141], [2.266, 4.129, 4.973], [9.006, 2.266, 0.275], [0.733, 5.782, 2.943], [7.681, 4.027, 9.167], [8.714, 9.791, 0.295], [8.844, 7.731, 4.415], [2.626, 8.582, 8.372], [2.416, 1.398, 4.664], [9.486, 6.171, 8.037], [7.465, 8.199, 8.539], [7.039, 2.819, 2.161], [0.225, 9.453, 2.196], [9.556, 4.84, 0.717], [9.86, 0.125, 5.174], [5.117, 4.98, 5.17], [5.714, 6.185, 1.419], [5.684, 3.011, 7.403], [5.388, 2.425, 4.032], [0.083, 3.01, 2.861], [5.013, 8.296, 9.259], [4.828, 3.245, 0.099], [2.21, 9.087, 5.578], [7.52, 0.674, 3.764], [8.3, 7.703, 1.745], [1.782, 5.546, 7.664], [3.022, 6.92, 0.309], [0.23, 7.771, 0.159], [7.215, 6.108, 6.279], [3.495, 9.294, 0.862], [0.623, 6.993, 6.007], [7.016, 0.5, 8.78], [1.179, 2.094, 7.125], [9.463, 9.593, 7.969], [9.814, 4.457, 6.051], [5.62, 0.777, 1.866], [2.866, 6.83, 4.036], [4.95, 5.505, 8.433], [3.135, 3.124, 8.012], [7.399, 9.7, 6.095], [4.282, 0.419, 6.073], [8.34, 2.123, 5.786]], "Si": [[8.2, 9.6, 8.971], [9.157, 3.722, 9.815], [8.283, 0.576, 5.24], [5.851, 6.409, 5.457], [9.498, 8.594, 1.132], [3.467, 8.292, 9.748], [3.198, 0.019, 4.916], [1.618, 2.778, 8.659], [0.319, 5.61, 6.92], [6.407, 1.616, 3.072]], "Y": [[6.741, 2.067, 0.092], [0.49, 2.597, 5.095], [0.689, 8.111, 4.009], [1.092, 5.915, 9.816], [3.957, 2.869, 5.757], [8.699, 7.814, 6.607], [6.363, 6.496, 9.591], [2.898, 7.018, 6.448], [4.137, 7.375, 2.306], [7.627, 3.915, 6.851], [5.638, 9.49, 7.376], [1.224, 0.004, 7.531], [0.586, 1.404, 1.354], [5.901, 4.567, 2.952]]}}, "run_times": ["a learned potential's quench at 7 K/ps in LAMMPS, 4 melts to a run, 4 runs (397 to 400 atoms): 3,165 to 3,551 s each on 4 vCPUs (AMD EPYC).", "a learned potential's quench of 6 small cells in LAMMPS (80 atoms): 205 s on 4 vCPUs (AMD EPYC).", "r²SCAN relaxation, 6 runs (80 atoms): 21 to 64 s each on 16 vCPUs (AMD EPYC).", "r²SCAN single point, 6 runs (80 atoms): 6 to 15 s each on 16 vCPUs (AMD EPYC, Intel Xeon).", "HSE06 single point, 6 runs (80 atoms): 12 to 57 s each on 16 vCPUs (AMD EPYC, Intel Xeon)."]}